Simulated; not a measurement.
{"material": "Fm-3m MgO(100) on P3₁21 Te(10-10)", "family": "junctions of semiconductors and insulators", "design": {"substrate": "Te", "film": "MgO", "fit": 1}, "method": "One abrupt interface between two stoichiometric slabs in vacuum, at 0 K, with the film strained to the substrate. Indices are on the axes of each space group's standard setting. Each crystal was relaxed beforehand in r²SCAN+rVV10 in VASP. The learned potential PET-MAD ranked its faces and endings, and with D3 chose the arrangement, and but for magnetic metals and some other magnets set the film's thinning and inner displacements and each slab's far face, which DFT holds as they are. r²SCAN+rVV10 in our DFT code (PAW, 480 eV, dipole correction) relaxed up to 6 Å on each side of the interface, and the same atoms of each slab alone, for up to three pairs of endings. The values are those of the pair with the highest work of separation less the cost of its two cuts, which is the potential's less what the bare slabs gain in DFT. Band edges are those of the unstrained bulk crystals in HSE06, plus any spin–orbit shift from r²SCAN in VASP, lined up by the atoms' potentials in each slab's middle, and followed to the interface along any field there.", "check_against_measurements": {"summary": "The valence offsets were compared with published measurements on 103 pairs, whatever face was measured, and the conduction offsets on 40, many of them derived from measured gaps. They were 0.91 and 0.93 eV off (root mean square). Half of the valence offsets were within 0.38 eV, but 19 missed by over 1 eV, and the worst by 3.9 eV. Sorted afterwards, those with a face that is said to be made neutral by a partly filled plane, or with a warning of a field, did no better than predicting no change, and those with a gap of over 6 eV were about 1.2 eV off. The work and the dipole are unchecked. About a fifth of the library was added after this comparison: most of its magnets, ordered alloys and semimetals, every crystal of over 24 atoms, and those with Pr, Nd or a noble gas.", "properties": {"valence offset": {"bar": "missed, with a mean error in a change of 0.92 eV, against a bar of 0.35 and 1.76 for predicting no change", "least_change_taken_as_resolved": "0.95 eV"}, "conduction offset": {"bar": "missed, with a mean error in a change of 0.70 eV, against a bar of 0.35 and 1.42 for predicting no change", "least_change_taken_as_resolved": "0.95 eV"}}}, "known_limit": "Our DFT code often warns that a k-mesh, which is shifted off Γ, lacks the crystal's symmetry. For 107 bulk crystals with that warning, the HSE06 gaps were within 0.1 eV of VASP's. Its effect on the slabs is untested.", "warnings": ["Nothing tests how far the two crystals would react in time, or whether this interface could be grown. Other faces, endings or oxygen contents can give very different values."], "substrate": {"formula": "Te", "space_group": "P3_121", "lattice_lengths_A": [4.467, 4.467, 5.95], "face": "(10-10)", "cells_in_the_ending": 1, "outer_planes_before_relaxing": "Te, Te at 1.0 Å, Te at 2.1 Å", "hse06_gap_eV": 0.41, "r2scan_rvv10_gap_without_spin_orbit_coupling_eV": 0.34, "spin_orbit_coupling_included": true, "bare_ionisation_energy_eV": 4.7, "bare_electron_affinity_eV": 4.29}, "film": {"formula": "MgO", "space_group": "Fm-3m", "lattice_lengths_A": [4.185, 4.185, 4.185], "face": "(100)", "cells_in_the_ending": 1, "outer_planes_before_relaxing": "MgO, MgO at 2.1 Å", "on_the_relaxed_bare_face": "each element's outermost atom lies at a depth of 0.0 Å for O and 0.0 Å for Mg", "note": "The lattice lengths are the unstrained crystal's, and the bare levels the strained film's.", "hse06_gap_eV": 6.69, "r2scan_rvv10_gap_without_spin_orbit_coupling_eV": 5.78, "spin_orbit_coupling_included": false, "bare_ionisation_energy_eV": 6.32, "bare_electron_affinity_eV": -0.37}, "fit": "6 cells of MgO(100) on 2 of Te(10-10), with [011] along [0001], in 53.2 Å² and 144 atoms; the film is strained by +0.6% and +0.5% in the plane and −0.1% along its normal", "values": {"valence_offset_eV": -1.79, "conduction_offset_eV": 4.49, "work_of_separation_J_per_m2": 0.35, "shortest_distance_across_A": 3.0, "interface_dipole_eV": -0.17, "alignment": "straddling (type I), with the lower conduction edge in Te and the higher valence edge in Te"}, "standard_errors": {}, "definitions": {"valence_offset_eV": "The film's valence edge less the substrate's.", "conduction_offset_eV": "The film's conduction edge less the substrate's.", "work_of_separation_J_per_m2": "The energy to part the interface into two relaxed slabs, with the film still strained.", "shortest_distance_across_A": "The shortest distance between an atom of the substrate and one of the film.", "interface_dipole_eV": "How far joining raises the film's levels against the substrate's, from where a common vacuum level puts them."}, "search": ["the learned potential PET-MAD, with D3's dispersion, relaxed 32 placings, and has a work of separation of 0.55 J/m² for this one", "Te ends, before relaxing and in one cell of its face, in Te, Te at 1.0 Å, Te at 2.1 Å", "MgO ends, before relaxing and in one cell of its face, in MgO, MgO at 2.1 Å"], "other_endings": [], "bonding": "shortest distance across 3.00 Å (O–Te, the film's atom first); contacts within 1.17 times their covalent radii and 0.7 Å of both atoms' shortest: Mg–Te 3.8 per nm² at 3.09–3.20 Å", "structure": {"cell_A": [[0.0, 5.95, 0.0], [-8.933, 0.0, 0.0], [0.0, 0.0, 56.0]], "symbols": "Te Te Te Te Te Te Te Te Te Te Te Te Te Te Te Te Te Te Te Te Te Te Te Te Te Te Te Te Te Te Te Te Te Te Te Te Mg O Mg O Mg O Mg O Mg O Mg O Mg O Mg O Mg O Mg O Mg O Mg O Mg O Mg O Mg O Mg O Mg O Mg O Mg O Mg O Mg O Mg O Mg O Mg O Mg O Mg O Mg O Mg O Mg O Mg O Mg O Mg O Mg O Mg O Mg O Mg O Mg O Mg O Mg O Mg O Mg O Mg O Mg O Mg O Mg O Mg O Mg O Mg O Mg O Mg O Mg O Mg O Mg O Mg O", "substrate_atoms": 36, "positions_from_the_learned_potential_A": [[-1.72, 5.84, 7.48], [-3.4, 1.9, 8.39], [-1.65, 3.88, 9.5], [-3.89, 5.94, 11.4], [-1.18, 1.98, 12.41], [-3.87, 3.97, 13.44], [-1.64, 0.0, 15.25], [-3.42, 1.98, 16.28], [-1.64, 3.97, 17.3], [-3.87, 0.0, 19.12], [-1.18, 1.98, 20.15], [-3.87, 3.97, 21.17], [-1.64, 0.0, 22.99], [-3.42, 1.98, 24.01], [-1.66, 3.97, 25.02], [-3.83, 0.09, 26.9], [-1.11, 2.05, 28.06], [-3.95, 4.13, 28.94], [-6.18, 5.84, 7.48], [-7.86, 1.9, 8.39], [-6.12, 3.88, 9.5], [-8.36, 5.94, 11.4], [-5.65, 1.98, 12.41], [-8.34, 3.97, 13.44], [-6.11, 0.0, 15.25], [-7.88, 1.98, 16.28], [-6.11, 3.97, 17.3], [-8.34, 0.0, 19.12], [-5.65, 1.98, 20.15], [-8.34, 3.97, 21.17], [-6.11, 0.0, 22.99], [-7.88, 1.98, 24.01], [-6.13, 3.98, 25.04], [-8.33, 0.14, 26.85], [-5.57, 2.0, 28.05], [-8.23, 4.07, 28.79], [-8.37, 4.47, 48.51], [-6.88, 0.0, 48.52], [-6.88, 0.0, 46.42], [-8.37, 4.47, 46.41], [-5.39, 1.49, 44.34], [-6.88, 0.0, 44.32], [-6.88, 0.0, 42.24], [-5.39, 4.47, 42.24], [-8.36, 4.47, 40.15], [-6.88, 0.0, 40.15], [-6.88, 0.0, 38.06], [-8.36, 1.49, 38.06], [-8.36, 4.47, 35.96], [-6.88, 0.0, 35.99], [-6.88, 0.0, 33.86], [-8.36, 4.47, 33.9], [-8.38, 4.48, 31.76], [-6.88, 0.01, 31.8], [-5.39, 4.47, 48.51], [-3.9, 0.0, 48.52], [-3.9, 0.0, 46.42], [-5.39, 4.47, 46.41], [-2.41, 1.49, 44.34], [-3.9, 0.0, 44.32], [-3.9, 0.0, 42.24], [-2.41, 4.47, 42.24], [-5.39, 4.47, 40.15], [-3.9, 0.0, 40.15], [-3.9, 0.0, 38.06], [-5.39, 1.49, 38.06], [-5.39, 4.47, 35.96], [-3.9, 0.0, 36.0], [-3.9, 0.01, 33.87], [-5.39, 4.47, 33.9], [-5.39, 4.47, 31.76], [-3.89, 0.02, 31.82], [-2.41, 4.47, 48.51], [-0.92, 0.0, 48.52], [-0.92, 0.0, 46.42], [-2.41, 4.47, 46.41], [-8.37, 1.49, 44.34], [-0.92, 0.0, 44.32], [-0.92, 0.0, 42.24], [-8.36, 4.47, 42.24], [-2.41, 4.47, 40.15], [-0.92, 0.0, 40.15], [-0.92, 0.0, 38.06], [-2.41, 1.49, 38.06], [-2.41, 4.47, 35.96], [-0.92, 0.0, 36.0], [-0.92, 0.0, 33.88], [-2.41, 4.47, 33.91], [-2.41, 4.47, 31.8], [-0.93, 0.01, 31.82], [-8.37, 1.49, 48.51], [-6.88, 2.98, 48.52], [-6.88, 2.98, 46.42], [-8.37, 1.49, 46.41], [-5.39, 4.47, 44.34], [-6.88, 2.98, 44.32], [-6.88, 2.98, 42.24], [-5.39, 1.49, 42.24], [-8.36, 1.49, 40.15], [-6.88, 2.98, 40.15], [-6.88, 2.98, 38.06], [-8.36, 4.47, 38.06], [-8.36, 1.49, 35.96], [-6.88, 2.98, 35.99], [-6.88, 2.98, 33.86], [-8.36, 1.49, 33.91], [-8.37, 1.49, 31.79], [-6.87, 2.97, 31.8], [-5.39, 1.49, 48.51], [-3.9, 2.98, 48.52], [-3.9, 2.98, 46.42], [-5.39, 1.49, 46.41], [-2.41, 4.47, 44.34], [-3.9, 2.98, 44.32], [-3.9, 2.98, 42.24], [-2.41, 1.49, 42.24], [-5.39, 1.49, 40.15], [-3.9, 2.98, 40.15], [-3.9, 2.98, 38.06], [-5.39, 4.47, 38.06], [-5.39, 1.49, 35.96], [-3.9, 2.98, 36.0], [-3.9, 2.97, 33.87], [-5.39, 1.49, 33.91], [-5.39, 1.49, 31.75], [-3.9, 2.96, 31.82], [-2.41, 1.49, 48.51], [-0.92, 2.98, 48.52], [-0.92, 2.98, 46.42], [-2.41, 1.49, 46.41], [-8.37, 4.47, 44.34], [-0.92, 2.98, 44.32], [-0.92, 2.98, 42.24], [-8.36, 1.49, 42.24], [-2.41, 1.49, 40.15], [-0.92, 2.98, 40.15], [-0.92, 2.98, 38.06], [-2.41, 4.47, 38.06], [-2.41, 1.49, 35.96], [-0.92, 2.98, 36.0], [-0.92, 2.98, 33.88], [-2.41, 1.49, 33.92], [-2.4, 1.49, 31.79], [-0.93, 2.97, 31.82]], "relaxed_positions_A": [[-1.72, 5.84, 7.48], [-3.4, 1.9, 8.39], [-1.65, 3.88, 9.5], [-3.89, 5.94, 11.4], [-1.18, 1.98, 12.41], [-3.87, 3.97, 13.44], [-1.64, 0.0, 15.25], [-3.42, 1.98, 16.28], [-1.64, 3.97, 17.3], [-3.87, 0.0, 19.12], [-1.18, 1.98, 20.15], [-3.87, 3.97, 21.17], [-1.64, 0.0, 22.99], [-3.42, 1.98, 24.01], [-1.65, 3.96, 25.02], [-3.85, -0.01, 26.91], [-1.17, 1.98, 27.96], [-4.0, 4.02, 28.96], [-6.18, 5.84, 7.48], [-7.86, 1.9, 8.39], [-6.12, 3.88, 9.5], [-8.36, 5.94, 11.4], [-5.65, 1.98, 12.41], [-8.34, 3.97, 13.44], [-6.11, 0.0, 15.25], [-7.88, 1.98, 16.28], [-6.11, 3.97, 17.3], [-8.34, 0.0, 19.12], [-5.65, 1.98, 20.15], [-8.34, 3.97, 21.17], [-6.11, 0.0, 22.99], [-7.88, 1.98, 24.01], [-6.11, 3.97, 25.03], [-8.35, 0.04, 26.83], [-5.62, 1.94, 27.96], [-8.28, 3.97, 28.77], [-8.38, 4.46, 48.53], [-6.89, 0.0, 48.55], [-6.89, 0.0, 46.45], [-8.38, 4.46, 46.43], [-5.4, 1.49, 44.36], [-6.89, 0.0, 44.34], [-6.89, 0.0, 42.27], [-5.4, 4.46, 42.27], [-8.38, 4.46, 40.18], [-6.89, 0.0, 40.18], [-6.89, 0.0, 38.08], [-8.38, 1.49, 38.08], [-8.38, 4.46, 35.99], [-6.89, 0.0, 35.99], [-6.89, 0.0, 33.89], [-8.38, 4.46, 33.9], [-8.39, 4.47, 31.82], [-6.89, 0.0, 31.79], [-5.4, 4.46, 48.53], [-3.91, 0.0, 48.55], [-3.91, 0.0, 46.45], [-5.4, 4.46, 46.43], [-2.42, 1.49, 44.36], [-3.91, 0.0, 44.34], [-3.91, 0.0, 42.27], [-2.42, 4.46, 42.27], [-5.4, 4.46, 40.18], [-3.91, 0.0, 40.18], [-3.91, 0.0, 38.08], [-5.4, 1.49, 38.08], [-5.4, 4.46, 35.99], [-3.91, 0.0, 35.99], [-3.91, 0.0, 33.89], [-5.4, 4.46, 33.89], [-5.42, 4.47, 31.8], [-3.9, 0.0, 31.79], [-2.42, 4.46, 48.53], [-0.93, 0.0, 48.55], [-0.93, 0.0, 46.45], [-2.42, 4.46, 46.43], [-8.38, 1.49, 44.36], [-0.93, 0.0, 44.34], [-0.93, 0.0, 42.27], [-8.38, 4.46, 42.27], [-2.42, 4.46, 40.18], [-0.93, 0.0, 40.18], [-0.93, 0.0, 38.08], [-2.42, 1.49, 38.08], [-2.42, 4.46, 35.99], [-0.93, 0.0, 35.99], [-0.93, 0.0, 33.9], [-2.42, 4.46, 33.9], [-2.4, 4.47, 31.83], [-0.94, 0.0, 31.81], [-8.38, 1.49, 48.53], [-6.89, 2.98, 48.55], [-6.89, 2.98, 46.45], [-8.38, 1.49, 46.43], [-5.4, 4.46, 44.36], [-6.89, 2.98, 44.34], [-6.89, 2.98, 42.27], [-5.4, 1.49, 42.27], [-8.38, 1.49, 40.18], [-6.89, 2.98, 40.18], [-6.89, 2.98, 38.08], [-8.38, 4.46, 38.08], [-8.38, 1.49, 35.99], [-6.89, 2.98, 35.99], [-6.89, 2.98, 33.89], [-8.37, 1.49, 33.91], [-8.38, 1.48, 31.82], [-6.89, 2.97, 31.78], [-5.4, 1.49, 48.53], [-3.91, 2.98, 48.55], [-3.91, 2.98, 46.45], [-5.4, 1.49, 46.43], [-2.42, 4.46, 44.36], [-3.91, 2.98, 44.34], [-3.91, 2.98, 42.27], [-2.42, 1.49, 42.27], [-5.4, 1.49, 40.18], [-3.91, 2.98, 40.18], [-3.91, 2.98, 38.08], [-5.4, 4.46, 38.08], [-5.4, 1.49, 35.99], [-3.91, 2.98, 35.99], [-3.91, 2.97, 33.89], [-5.4, 1.49, 33.89], [-5.41, 1.48, 31.79], [-3.91, 2.97, 31.77], [-2.42, 1.49, 48.53], [-0.93, 2.98, 48.55], [-0.93, 2.98, 46.45], [-2.42, 1.49, 46.43], [-8.38, 4.46, 44.36], [-0.93, 2.98, 44.34], [-0.93, 2.98, 42.27], [-8.38, 1.49, 42.27], [-2.42, 1.49, 40.18], [-0.93, 2.98, 40.18], [-0.93, 2.98, 38.08], [-2.42, 4.46, 38.08], [-2.42, 1.49, 35.99], [-0.93, 2.98, 35.99], [-0.93, 2.97, 33.9], [-2.43, 1.49, 33.9], [-2.41, 1.48, 31.81], [-0.94, 2.97, 31.8]], "largest_force_eV_per_A": 0.068}, "run_times": ["structure search with the learned potential PET-MAD and D3 (144 atoms): 184 s on 16 vCPUs (Intel Xeon).", "r²SCAN+rVV10 potentials and edges of a bulk crystal in our DFT code, 2 runs (2 to 3 atoms): 4 to 6 s each on 16 vCPUs (AMD EPYC, Intel Xeon).", "HSE06 band edges of a bulk crystal in our DFT code, 2 runs (2 to 3 atoms): 4 to 7 s each on 16 vCPUs (AMD EPYC).", "r²SCAN+rVV10 relaxation of a slab in our DFT code, 3 runs (36 to 144 atoms): 48 to 830 s each on 16 vCPUs (AMD EPYC).", "r²SCAN+rVV10 single point of a slab in our DFT code, 3 runs (36 to 144 atoms): 30 to 302 s each on 16 vCPUs (AMD EPYC)."]}